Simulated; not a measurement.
{"series": "Pairs of Y on a site of Zr with a defect on a site of O in monoclinic ZrO2, at the charge -1", "what_changes": "the partner", "about": "These values are gathered from the members' own records, and the series may have further members that aren't given here. A pair of members is compared in the methods that have both. The methods disagree on it if two put it in opposite orders, each by more than any stated margin, and it's otherwise too close to tell if one is within that margin. Signs are counted likewise. A percentage is null where the mean size is within the margin. Agreement between methods doesn't show that they're right.", "quantities": [{"quantity": "the relaxation volume with the Fermi level tied to the valence band's edge, in Å³", "methods_and_checks": ["Plane-wave PAW DFT, from supercells' stresses, with each method on its own lattice. Against measurements, and as a share of their mean size, HSE06 missed the volumes of 12 dopants in Si, Ge, GaAs and diamond by 20% on average, the pressure shifts of 16 levels in Si, Ge, GaAs and InP by 19%, and the traceless dipoles of 6 defects in Si and diamond by 26%, with every clear sign right. Most of those levels' shifts are largely the band's own. No other host was checked, and so no oxide or nitride."], "members": [{"member": "Cl on a site of O", "HSE06": 11.4, "DD-r²SCAN": 11.1, "r²SCAN": 10.9}, {"member": "F on a site of O", "HSE06": 8.0, "DD-r²SCAN": 10.1, "HSEsol": 10.2}, {"member": "a vacancy of O", "HSE06": 4.2, "DD-r²SCAN": 5.7, "r²SCAN": 5.4}], "agreement": {"margin": 0.7, "all methods": {"on_each_member's_sign": {"agree": 3, "disagree": 0}, "on_each_pair's_order": {"agree": 3, "disagree": 0}}, "DD-r²SCAN against HSE06": {"on_each_member's_sign": {"agree": 3, "disagree": 0}, "on_each_pair's_order": {"agree": 3, "disagree": 0}, "mean_difference": 1.1, "mean_absolute_difference_as_percent_of_the_mean_size": 16.5, "mean_absolute_difference_in_changes_between_members_as_percent_of_their_mean_size": 33.3}, "r²SCAN against HSE06": {"on_each_member's_sign": {"agree": 2, "disagree": 0}, "on_each_pair's_order": {"agree": 1, "disagree": 0}, "mean_difference": 0.35, "mean_absolute_difference_as_percent_of_the_mean_size": 10.9, "mean_absolute_difference_in_changes_between_members_as_percent_of_their_mean_size": 23.6}}}]}